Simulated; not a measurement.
{"property": "local vibrational modes of a defect", "host": "monoclinic ZrO₂", "formula": "ZrO2", "defect": "Be on a site of Zr", "symbol": "Be_Zr", "charge": "-2", "space_group_of_the_host": "P2_1/c", "series": ["Local modes of an atom on a site of Zr in monoclinic ZrO₂", "Local modes of Be_Zr in monoclinic ZrO₂, by charge", "Local modes of Be_Zr(-2) across hosts"], "method": "Every value is calculated by DFT, and not measured, in the plane-wave PAW program VASP 6.6.1, and is in the meta-GGA r²SCAN unless it's under another method's name. The cell has 72 sites, on the lattice of r²SCAN in our DFT code, with one mean-value k-point, a cutoff of 500 eV and the PAW files Be, O_GW_new and Zr_sv_GW. Its charge has a uniform background, and its forces no correction for that. Each run began with a rough one in PBEsol, from neutral atoms, whose mismatch in charge can set off a BRMIX warning there. The form and spin that it starts from were the lowest at this charge in HSE06, in a search of many sites, shapes and spins in our DFT code, in which this charge is stable for some Fermi levels. That leaves out states whose carrier spreads into the host's bands. Such a search misses a lower form in about 4% of cases. r²SCAN relaxed that start, and moved the light atom (Be#1) by ±0.02 Å along three axes. The other force constants began as the perfect supercell's in r²SCAN, with guessed springs for new bonds. Those that a local mode needs were then calculated, by further moves along it, until at least 95% of it lay along calculated moves. That analysis is by our own code. To compare methods, the screened hybrid HSE06 and the GGAs PBEsol and RPBE were each set to relax the defect in that cell, and to move it there along the highest of those modes, up to three (only the highest of a degenerate set), allowing for a small change in their shape. All keep that one lattice. Each method's own would change its values. There is no dispersion term, spin–orbit coupling, temperature or zero-point expansion of the lattice.", "lab_check": "For modes of heavier atoms, r²SCAN passed a check against 45 measured lines in semiconductors, with none in an oxide. It found no mode for one. Its harmonic values of the rest were 2.0% off on average and 9% at worst, and its changes between defects in one host were 8% off, with the right sign in 269 of the 270 that were over 3%. HSE06 was about 2% off, and PBEsol and RPBE 3 to 4% too low. Over both H and heavier atoms, 45 isotope shifts were 4.6% off. Most of the measured lines were read in abstracts, reviews and tables, and no mode in a gap of the host's bands was among them.", "known_error": "In 95 defects in oxides, nitrides and other crystals with wide gaps, a cell of about twice this size changed local modes by 0.5% on average and 2.6% at most, but for one that relaxed otherwise. A 2×2×2 k-mesh changed those of about 120 defects by 0.2% on average and 3% at most. Harder PAW files at 950 eV changed 115 defects' modes by 0.5% on average and 7% at most. Moving every atom changed three defects' by at most 0.2%. A mode near a band's edge can count as local in one cell and not in another, and one can be missed if it's weakly localised, above all in a gap, or if it lies mostly on a displaced neighbour. Under 1,000 cm⁻¹ HSE06's values, which come from its forces, are now and then rough. ", "definitions": "A local mode here lies outside the perfect crystal's phonon bands (over 1% above their top, or in a gap and 2.5% clear of them), and has at least 30% of its kinetic energy on the light atoms and their neighbours. The defect's other atoms may have modes of their own, which are given apart, and only where they were calculated and lie over 2% above the bands. The point group is that of the atoms within about 3 Å of the defect, to 0.05 Å. Modes that it makes degenerate are given as one, at their mean, since the cell's shape and its k-points can split them, and can lower the point group too. Wavenumbers are harmonic unless they're called anharmonic, and are for each element's commonest isotope. Whether a mode shows in infrared absorption or Raman scattering isn't calculated. A light atom's force constants and own wavenumbers are with every other atom held, along its three principal axes, and aren't lines of a spectrum. Its quartiles are those of the wavenumbers among which its kinetic energy along that axis is shared once all atoms move. Inside the host's bands these are rough, since they rest mostly on the perfect crystal's force constants, and are no sharp lines. A small v is a vacancy.", "structure_in_r²SCAN": {"shape": "One Be lies between the sites, with 3 O at 1.53 to 1.58 Å and 1 Zr at 2.62 Å. A 7-fold site of Zr is empty, 1.06 Å from the Be.", "point_group": "C1", "atoms_Å": {"Be#1": "0.000 0.000 0.000", "O#2": "0.217 -1.161 -0.966", "O#3": "0.844 1.295 -0.011", "O#4": "-0.149 -0.382 1.527", "Zr#5": "1.539 0.784 1.973"}, "largest_force_left_eV/Å": 0.005}, "electrons_in_r²SCAN": {"net_spin_μB": 0, "least_gap_within_one_spin_at_the_k_point_eV": 4.35, "energies_of_other_net_spins_above_it_unrelaxed_eV": {"2 μB": 4.37}}, "top_of_the_host's_phonon_bands_in_r²SCAN": "806 cm⁻¹, from the force constants of a perfect cell of 144 sites. Those lack the long-range field of the longest longitudinal optical waves, which may lie higher, or in a gap. Without that field a gap among the optical bands can also close, and a mode in it then isn't listed.", "local_modes": [{"r²SCAN_wavenumber_cm⁻¹": 1003, "degeneracy": 1, "lies": "24% above the host's phonon bands", "shares_of_its_kinetic_energy": {"Be#1": 0.71, "O#2": 0.18, "O#3": 0.06}, "moves_for_a_longest_of_1": {"Be#1": "0.17 0.79 0.59", "O#2": "0.03 -0.28 -0.25", "O#3": "-0.11 -0.19 0.00", "O#4": "-0.01 -0.01 -0.07"}, "changes_of_bonds_with_those_moves": {"Be#1–O#2": 1.32, "Be#1–O#3": -0.98, "Be#1–O#4": -0.42, "Be#1–Zr#5": -0.79}, "isotopes_in_r²SCAN": [{"change": "¹⁸O in place of ¹⁶O at O#2", "wavenumber_cm⁻¹": 994, "shift_cm⁻¹": -9.3}], "by_method_cm⁻¹": {"r²SCAN": 1003, "HSE06": 1015, "PBEsol": 989, "RPBE": 991}, "methods'_range_as_%_of_their_mean": 2.6}, {"r²SCAN_wavenumber_cm⁻¹": 853, "degeneracy": 1, "lies": "6% above the host's phonon bands, but so near them that the longest longitudinal optical waves, which the cell lacks, may reach it", "shares_of_its_kinetic_energy": {"Be#1": 0.44, "O#3": 0.35, "O#2": 0.09, "O#4": 0.02}, "moves_for_a_longest_of_1": {"Be#1": "-0.48 -0.44 0.76", "O#2": "0.07 -0.23 -0.25", "O#3": "0.36 0.55 -0.14", "O#4": "0.05 0.05 -0.14"}, "changes_of_bonds_with_those_moves": {"Be#1–O#2": 0.56, "Be#1–O#3": 1.29, "Be#1–O#4": -1.04, "Be#1–Zr#5": -0.17}, "isotopes_in_r²SCAN": [{"change": "¹⁸O in place of ¹⁶O at O#3", "wavenumber_cm⁻¹": 839, "shift_cm⁻¹": -14.5}], "by_method_cm⁻¹": {"r²SCAN": 853, "HSE06": 866, "PBEsol": 847, "RPBE": 852}, "methods'_range_as_%_of_their_mean": 2.3}], "light_atoms_in_r²SCAN": [{"atom": "Be#1", "neighbours_Å": {"O#2": 1.526, "O#3": 1.546, "O#4": 1.581, "Zr#5": 2.623}, "principal_axes": [{"axis": "0.19 0.76 0.62", "force_constant_eV/Å²": 26.4, "own_wavenumber_cm⁻¹": 892, "quartiles_cm⁻¹": [710, 1000, 1000]}, {"axis": "0.38 0.52 -0.76", "force_constant_eV/Å²": 16.5, "own_wavenumber_cm⁻¹": 706, "quartiles_cm⁻¹": [480, 790, 850]}, {"axis": "0.90 -0.38 0.19", "force_constant_eV/Å²": 8.0, "own_wavenumber_cm⁻¹": 491, "quartiles_cm⁻¹": [430, 480, 530]}]}], "bonds_by_method_Å": {"mean from Be#1 to O#2, O#3 and O#4": {"r²SCAN": 1.551, "HSE06": 1.549, "PBEsol": 1.558, "RPBE": 1.559}}, "host_crystal": {"primitive_cell_Å": ["5.1534 0.0000 -0.0098", "0.0000 5.2249 0.0000", "-0.8617 0.0000 5.2606"], "supercell_matrices": {"72 sites": [[-1, 1, 1], [-1, -1, 1], [1, 0, 2]]}}, "run_times": ["r²SCAN relaxation, force constants and local modes, in VASP, in the small cell (72 atoms): 3,211 s on 16 vCPUs (Intel Xeon).", "HSE06 relaxation and displacements, in VASP, in the small cell (72 atoms): 2,886 s on 32 vCPUs (AMD EPYC).", "PBEsol relaxation and displacements, in VASP, in the small cell (72 atoms): 435 s on 16 vCPUs (Intel Xeon).", "RPBE relaxation and displacements, in VASP, in the small cell (72 atoms): 493 s on 16 vCPUs (Intel Xeon).", "r²SCAN single point at another spin, in VASP, in the small cell (72 atoms): 235 s on 16 vCPUs (AMD EPYC)."]}